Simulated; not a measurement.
{"series": "Pairs of an interstitial F with a defect on a site of Si in silicon, at the charge 0", "what_changes": "the partner", "about": "These values are gathered from the members' own records, and the series may have further members that aren't given here. A pair of members is compared in the methods that have both. The methods disagree on it if two put it in opposite orders, each by more than any stated margin, and it's otherwise too close to tell if one is within that margin. Signs are counted likewise. A percentage is null where the mean size is within the margin. Agreement between methods doesn't show that they're right.", "quantities": [{"quantity": "the relaxation volume, in Å³", "methods_and_checks": ["Plane-wave PAW DFT, from supercells' stresses, with each method on its own lattice. Against measurements, and as a share of their mean size, HSE06 missed the volumes of 12 dopants in Si, Ge, GaAs and diamond by 20% on average, the pressure shifts of 16 levels in Si, Ge, GaAs and InP by 19%, and the traceless dipoles of 6 defects in Si and diamond by 26%, with every clear sign right. Most of those levels' shifts are largely the band's own. No other host was checked, and so no oxide or nitride."], "members": [{"member": "Al on a site of Si", "HSE06": 17.5, "DD-r²SCAN": 17.3, "r²SCAN": 17.4}, {"member": "As on a site of Si", "HSE06": 9.6, "DD-r²SCAN": 9.8, "r²SCAN": 10.0}, {"member": "Au on a site of Si", "HSE06": 16.5, "DD-r²SCAN": 16.1, "r²SCAN": 16.1}, {"member": "B on a site of Si", "HSE06": -5.0, "DD-r²SCAN": -5.0, "r²SCAN": -5.0}, {"member": "Bi on a site of Si", "HSE06": 22.7, "DD-r²SCAN": 23.1, "r²SCAN": 23.5}, {"member": "Ga on a site of Si", "HSE06": 17.0, "DD-r²SCAN": 16.4, "r²SCAN": 16.3}, {"member": "In on a site of Si", "HSE06": 23.6, "DD-r²SCAN": 23.2, "r²SCAN": 23.3}, {"member": "N on a site of Si", "HSE06": -9.7, "DD-r²SCAN": -9.6, "r²SCAN": -9.3}, {"member": "Pt on a site of Si", "HSE06": 11.3, "DD-r²SCAN": 11.1, "r²SCAN": 11.3}, {"member": "S on a site of Si", "HSE06": 9.5, "DD-r²SCAN": 9.6, "r²SCAN": 9.6}, {"member": "Sb on a site of Si", "HSE06": 18.8, "DD-r²SCAN": 19.2, "r²SCAN": 19.4}, {"member": "Se on a site of Si", "HSE06": 14.8, "DD-r²SCAN": 14.9, "r²SCAN": 15.0}, {"member": "Te on a site of Si", "HSE06": 19.6, "DD-r²SCAN": 20.1, "r²SCAN": 20.4}, {"member": "Zn on a site of Si", "HSE06": 15.7, "DD-r²SCAN": 14.8, "r²SCAN": 14.7}, {"member": "a vacancy of Si", "HSE06": -5.4, "DD-r²SCAN": -4.4, "r²SCAN": -3.7}], "agreement": {"margin": 0.7, "all methods": {"on_each_member's_sign": {"agree": 15, "disagree": 0}, "on_each_pair's_order": {"agree": 99, "disagree": 0, "too_close_to_tell": 6}}, "DD-r²SCAN against HSE06": {"on_each_member's_sign": {"agree": 15, "disagree": 0}, "on_each_pair's_order": {"agree": 99, "disagree": 0, "too_close_to_tell": 6}, "mean_difference": 0.00667, "mean_absolute_difference_as_percent_of_the_mean_size": 2.5, "mean_absolute_difference_in_changes_between_members_as_percent_of_their_mean_size": 4.8}, "r²SCAN against HSE06": {"on_each_member's_sign": {"agree": 15, "disagree": 0}, "on_each_pair's_order": {"agree": 99, "disagree": 0, "too_close_to_tell": 6}, "mean_difference": 0.167, "mean_absolute_difference_as_percent_of_the_mean_size": 3.5, "mean_absolute_difference_in_changes_between_members_as_percent_of_their_mean_size": 6.7}}}]}